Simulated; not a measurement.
{"formula": "FrGdSe2", "space_group": "R-3m", "property": "relaxed structure and formation energy", "method": {"name": "r²SCAN+rVV10", "program": "dft", "known_error": "On compounds with a large volume per atom in our tests, it missed measured formation enthalpies by 0.06 eV per atom and volumes by 1.7% on average."}, "notes": ["DFT took every step of the relaxation. No distortion of lower symmetry was looked for, except any that an order of spins or orbitals brings, so the crystal may be unstable against one.", "The values with spin–orbit coupling rest on a further run, with no atom moved and the spins started along c. All the others leave it out.", "The hull is built from a list of measured and predicted phases of these elements, in the same method. Most of those were relaxed by a learned potential and then loosely by DFT, which in a few left the potential's cell as it was.", "Nearly all the compounds of Fr from which the hull is built are copies of like elements' compounds, so a missing competing phase is likelier than usual.", "Francium has no stable isotope, so this crystal is radioactive.", "Its gap is called direct or indirect in the zone of the magnetic cell, which is twice as large as the crystal's primitive cell and folds its bands.", "The gap in r²SCAN+rVV10 is typically 20 to 30% too narrow, by our tests.", "With spin–orbit coupling a gap in r²SCAN+rVV10 is usually too narrow, so it needn't be nearer the real one than the gap without.", "r²SCAN+rVV10 can choose the wrong magnetic order, or give one to a crystal that really has none."], "caution": "Some of these results are doubtful; see the notes after them.", "structure": {"cell": {"a": 4.267, "c": 25.436}, "sites": [["Fr", "3a", 0, 0, 0], ["Gd", "3b", 0, 0, 0.5], ["Se", "6c", 0, 0, 0.228]], "relaxed_in": "r²SCAN+rVV10", "before_relaxation": {"source": "a guess, made by putting other elements into another crystal's structure, with its cell estimated from like compounds, by learned potentials and a fit to DFT's volumes", "space_group": "R-3m", "cell": {"a": 4.341, "c": 25.271}, "sites": [["Fr", "3a", 0, 0, 0], ["Gd", "3b", 0, 0, 0.5], ["Se", "6c", 0, 0, 0.2289]]}}, "values": {"formation_energy_eV_per_atom": -1.967, "energy_above_hull_meV_per_atom": 0, "band_gap_eV": 2.15, "gap_is_direct": false, "least_direct_gap_eV": 2.23, "density_g_per_cm3": 6.68, "volume_Å3_per_atom": 33.43, "magnetic_order": "antiferromagnetic", "kind_of_order_is_decided_in_this_method": true, "net_moment_μB_per_formula_unit": 0.0, "formation_energy_with_spin_orbit_eV_per_atom": -1.969, "band_gap_with_spin_orbit_eV": 2.02, "dimensions_of_bonding": 3, "is_polar": false, "nearest_neighbours_Å": {"Gd–Se": 2.92, "Fr–Se": 3.64}, "neighbours": {"Fr": "6 Se at 3.64 Å", "Gd": "6 Se at 2.92 Å [GdSe₆ octahedron, angles 86 to 94°]", "Se": "3 Gd at 2.92 Å and 3 Fr at 3.64 Å"}, "lowest_mixture_of_other_formulas": [{"formula": "FrGd3Se5", "space_group": "Pnma", "share_of_atoms": 0.75, "formation_energy_eV_per_atom": -2.087, "structure_is_by_analogy": true}, {"formula": "Fr2Se", "space_group": "Pnma", "share_of_atoms": 0.25, "formation_energy_eV_per_atom": -1.234, "structure_is_by_analogy": true}], "energy_above_that_mixture_meV_per_atom": -93}, "notes_on_the_results": {"notes": ["Through its 6 Se, Gd shares edges with 6 Gd. That count leaves out Fr.", "The formation energy is relative to bcc Fr (a calculated form, as the solid has never been made), ferromagnetic hcp Gd and trigonal Se.", "Another structure of this formula, one built by analogy with a form of CsGdS₂, in space group P6_3/mmc, lies 2 meV per atom below the crystal, which counts as a tie, and has nearly the same volume.", "The relaxed crystal is itself among the listed phases, one built by analogy with a form of RbGdSe₂."]}, "run_times": {"relaxation_and_ground_state": ["r²SCAN+rVV10 single point, 11 runs (spin-polarised): from 20 s (4 atoms, 81 k-points, light settings) to 75 s (4 atoms, 392 k-points) on 4 vCPUs (Intel Xeon), summing to 7.6 min.", "r²SCAN+rVV10 single point, 2 runs (spin-polarised): 18 s (16 atoms, 36 k-points, light settings) and 55 s (8 atoms, 196 k-points) on 16 vCPUs.", "r²SCAN+rVV10 relaxation (4 atoms, 81 k-points, spin-polarised, 5 steps): 1.8 min on 4 vCPUs (Intel Xeon).", "r²SCAN+rVV10 single point with band energies, 2 runs (8 atoms, 196 k-points, spin-polarised): 42 s (bands at 25 k-points) and 65 s (bands at 85 k-points) on 16 vCPUs (Intel Xeon).", "r²SCAN+rVV10 single point with band energies (8 atoms, 25 k-points, bands at 11 k-points, spin-polarised): 62 s on 4 vCPUs (Intel Xeon).", "r²SCAN+rVV10+SOC single point with band energies, 2 runs (8 atoms, 25 k-points): 2.2 min (bands at 11 k-points) and 3.7 min (with a search for the band edges over many further k-points) on 16 vCPUs.", "Together these used 3.1 vCPU-hours."]}}